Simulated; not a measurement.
{"material": "W2CoB2", "structure_type": "space group Immm", "space_group": "Immm (71)", "method": "Plane-wave PAW DFT, on a perfect, fully ordered crystal. r²SCAN, PBEsol and RPBE each relaxed it at 0 K within its space group, and searched its primitive cell for a lower electronic or magnetic state. Each keeps its own lattice. The main method is r²SCAN, whose lattice and moments any further method takes, with no such search. Spin–orbit coupling is left out unless it's named. The values are thermal means at 295 K over the interpolated bands' Fermi surface, of both spins. ρλ is the resistivity times the mean free path if every state has the same path, and at equal specularity and reflection a lower one usually means that walls and grain boundaries cost less. Its mean is that of the mean conductivity. The ballistic conductance is per area of the named plane. Sheets are counted in the double-zone scheme where the space group sticks bands together. A separate HSE06 run did search for a lower state, and the doubts give its result. These values have no lab check of their own.", "conventional_cell_by_method": {"r²SCAN": {"a_A": 3.1673, "b_A": 4.5396, "c_A": 7.0655}, "PBEsol": {"a_A": 3.1613, "b_A": 4.5263, "c_A": 7.0481}, "RPBE": {"a_A": 3.1991, "b_A": 4.5897, "c_A": 7.1399}}, "primitive_cell_in_r²SCAN": {"vectors_A": [[-1.5836, 2.2698, 3.5327], [1.5836, -2.2698, 3.5327], [1.5836, 2.2698, -3.5327]], "fractional_sites": [["W", 0.2988, 0.2988, 0.0], ["W", 0.7012, 0.7012, 0.0], ["Co", 0.0, 0.5, 0.5], ["B", 0.2931, 0.0, 0.2931], ["B", 0.7069, 0.0, 0.7069]]}, "doubts": ["Some of these results are doubtful; see the notes after them."], "by_method": {"r²SCAN": {"rho_lambda_1e-16_ohm_m2": {"along a": 10.3, "along b": 8.35, "along c": 14.8, "mean": 10.6}, "ballistic_conductance_1e15_S_m2": {"(001)": 0.555, "(100)": 0.728, "(010)": 0.829, "(110)": 0.75, "(101)": 0.703, "(011)": 0.761, "(111)": 0.73, "mean over all planes": 0.71}, "area_of_both_spins_per_A2": 29.0, "mean_speed_1e5_m_s": 4.29, "states_per_eV_and_atom": 0.485}, "PBEsol": {"rho_lambda_1e-16_ohm_m2": {"along a": 10.4, "along b": 8.63, "along c": 14.6, "mean": 10.7}, "ballistic_conductance_1e15_S_m2": {"(001)": 0.558, "(100)": 0.717, "(010)": 0.805, "(110)": 0.738, "(101)": 0.694, "(011)": 0.745, "(111)": 0.72, "mean over all planes": 0.7}, "area_of_both_spins_per_A2": 28.5, "mean_speed_1e5_m_s": 4.18, "states_per_eV_and_atom": 0.484}, "RPBE": {"rho_lambda_1e-16_ohm_m2": {"along a": 10.9, "along b": 8.87, "along c": 15.4, "mean": 11.1}, "ballistic_conductance_1e15_S_m2": {"(001)": 0.532, "(100)": 0.691, "(010)": 0.781, "(110)": 0.711, "(101)": 0.666, "(011)": 0.72, "(111)": 0.692, "mean over all planes": 0.674}, "area_of_both_spins_per_A2": 27.5, "mean_speed_1e5_m_s": 4.0, "states_per_eV_and_atom": 0.507}, "r²SCAN with spin–orbit coupling": {"rho_lambda_1e-16_ohm_m2": {"along a": 10.8, "along b": 8.74, "along c": 15.2, "mean": 11.0}, "ballistic_conductance_1e15_S_m2": {"(001)": 0.539, "(100)": 0.696, "(010)": 0.791, "(110)": 0.719, "(101)": 0.674, "(011)": 0.731, "(111)": 0.701, "mean over all planes": 0.682}, "area_of_both_spins_per_A2": 27.8, "mean_speed_1e5_m_s": 3.95, "states_per_eV_and_atom": 0.506}, "LAK": {"rho_lambda_1e-16_ohm_m2": {"along a": 10.3, "along b": 7.98, "along c": 15.0, "mean": 10.4}, "ballistic_conductance_1e15_S_m2": {"(001)": 0.552, "(100)": 0.731, "(010)": 0.858, "(110)": 0.762, "(101)": 0.706, "(011)": 0.783, "(111)": 0.74, "mean over all planes": 0.722}, "area_of_both_spins_per_A2": 29.4, "mean_speed_1e5_m_s": 4.36, "states_per_eV_and_atom": 0.484}, "TASK": {"rho_lambda_1e-16_ohm_m2": {"along a": 10.1, "along b": 8.53, "along c": 15.0, "mean": 10.6}, "ballistic_conductance_1e15_S_m2": {"(001)": 0.552, "(100)": 0.735, "(010)": 0.819, "(110)": 0.75, "(101)": 0.709, "(011)": 0.751, "(111)": 0.73, "mean over all planes": 0.707}, "area_of_both_spins_per_A2": 28.8, "mean_speed_1e5_m_s": 4.54, "states_per_eV_and_atom": 0.457}, "HSE06": {"rho_lambda_1e-16_ohm_m2": {"along a": 11.4, "along b": 7.42, "along c": 14.6, "mean": 10.3}, "ballistic_conductance_1e15_S_m2": {"(001)": 0.56, "(100)": 0.695, "(010)": 0.9, "(110)": 0.749, "(101)": 0.674, "(011)": 0.819, "(111)": 0.731, "mean over all planes": 0.728}, "area_of_both_spins_per_A2": 29.7, "mean_speed_1e5_m_s": 5.24, "states_per_eV_and_atom": 0.411}}, "mean_rho_lambda": {"range_across_methods_as_percent_of_their_mean": 7.8, "over_copper's_in_the_same_functional": {"r²SCAN": 1.61, "PBEsol": 1.64, "RPBE": 1.61, "r²SCAN with spin–orbit coupling": 1.67, "LAK": 1.58, "TASK": 1.61, "HSE06": 1.56}}, "sheets_in_r²SCAN_at_0_K_with_at_least_1_percent_of_the_area": [{"copies": 1, "form": "open", "percent_of_the_area": 90.0, "mean_speed_1e5_m_s": 4.42}, {"copies": 2, "form": "closed, around holes", "percent_of_the_area": 9.9, "mean_speed_1e5_m_s": 2.27}], "percent_of_the_projected_states_within_0.1_eV_of_the_Fermi_level_in_r²SCAN": {"W s": 1, "W p": 1, "W d": 44, "Co d": 45, "B s": 1, "B p": 8}, "notes_on_the_results": {"doubts": ["In HSE06 the program warned of a possible lower state, with a gap or unpaired spins, though true metals can get that warning too. A search of the primitive cell found one 9.6 meV an atom lower, with moments of up to 0.94 µB. All other HSE06 values here are of the higher state. In HSE06 the lower one's mean ρλ is 14.5e-16 Ω m², or 1.41 times the higher one's. Hybrids tend to overstate metals' magnetism, and no finer mesh was tried, so the real crystal may have no such state."]}, "run_times": ["r²SCAN relaxation of the crystal, with a search for lower electronic states, in the DFT code (5 atoms): 752 s on 32 vCPUs (AMD EPYC 9755).", "PBEsol relaxation of the crystal, with a search for lower electronic states, in the DFT code (5 atoms): 427 s on 32 vCPUs (Intel Xeon).", "RPBE relaxation of the crystal, with a search for lower electronic states, in the DFT code (5 atoms): 521 s on 32 vCPUs (Intel Xeon).", "r²SCAN Fermi surface, in the DFT code (5 atoms): 123 s on 16 vCPUs (Intel Xeon).", "PBEsol Fermi surface, in the DFT code (5 atoms): 15 s on 16 vCPUs (AMD EPYC).", "RPBE Fermi surface, in the DFT code (5 atoms): 13 s on 16 vCPUs (AMD EPYC).", "r²SCAN with spin–orbit coupling Fermi surface, in the DFT code (5 atoms): 134 s on 16 vCPUs (Intel Xeon 6975P-C).", "LAK Fermi surface, in the DFT code (5 atoms): 82 s on 16 vCPUs (Intel Xeon).", "TASK Fermi surface, in the DFT code (5 atoms): 55 s on 16 vCPUs (Intel Xeon).", "HSE06 Fermi surface, in the DFT code (5 atoms): 127 s on 16 vCPUs (Intel Xeon 6975P-C).", "HSE06 Fermi surface after a search for lower electronic states, in the DFT code (5 atoms): 810 s on 16 vCPUs (Intel Xeon 6975P-C)."]}